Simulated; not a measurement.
{"material": "R-3m Bi₂Te₃(0001) on P31c Si₃N₄(10-10)", "family": "junctions of semiconductors and insulators", "design": {"substrate": "Si3N4 P31c", "film": "Bi2Te3", "fit": 1}, "method": "One abrupt interface between two stoichiometric slabs in vacuum, at 0 K, with the film strained to the substrate. Indices are on the axes of each space group's standard setting. Each crystal was relaxed beforehand in r²SCAN+rVV10 in VASP. The learned potential PET-MAD ranked its faces and endings, and with D3 chose the arrangement, and but for magnetic metals and some other magnets set the film's thinning and inner displacements and each slab's far face, which DFT holds as they are. r²SCAN+rVV10 in our DFT code (PAW, 480 eV, dipole correction) relaxed up to 6 Å on each side of the interface, and the same atoms of each slab alone, for up to three pairs of endings. The values are those of the pair with the highest work of separation less the cost of its two cuts, which is the potential's less what the bare slabs gain in DFT. Band edges are those of the unstrained bulk crystals in HSE06, plus any spin–orbit shift, lined up by the atoms' potentials in each slab's middle, and followed to the interface along any field there. The spin–orbit shifts of Bi₂Te₃ are HSE06's own, on that build. They're how far the whole zone's edges move, against the mean potential, when the coupling is turned on.", "check_against_measurements": {"summary": "The valence offsets were compared with published measurements on 103 pairs, whatever face was measured, and the conduction offsets on 40, many of them derived from measured gaps. They were 0.91 and 0.93 eV off (root mean square). Half of the valence offsets were within 0.38 eV, but 19 missed by over 1 eV, and the worst by 3.9 eV. Sorted afterwards, those with a face that is said to be made neutral by a partly filled plane, or with a warning of a field, did no better than predicting no change, and those with a gap of over 6 eV were about 1.2 eV off. The work and the dipole are unchecked. About a fifth of the library was added after this comparison: most of its magnets, ordered alloys and semimetals, every crystal of over 24 atoms, and those with Pr, Nd or a noble gas.", "properties": {"valence offset": {"bar": "missed, with a mean error in a change of 0.92 eV, against a bar of 0.35 and 1.76 for predicting no change", "least_change_taken_as_resolved": "0.95 eV"}, "conduction offset": {"bar": "missed, with a mean error in a change of 0.70 eV, against a bar of 0.35 and 1.42 for predicting no change", "least_change_taken_as_resolved": "0.95 eV"}}}, "known_limit": "Our DFT code often warns that a k-mesh, which is shifted off Γ, lacks the crystal's symmetry. For 107 bulk crystals with that warning, the HSE06 gaps were within 0.1 eV of VASP's. Its effect on the slabs is untested.", "warnings": ["Only those faces of Si₃N₄ that have small cells were tried, so it may have one of lower energy.", "Nothing tests how far the two crystals would react in time, or whether this interface could be grown. Other faces, endings or oxygen contents can give very different values."], "caution": "Some of these results are doubtful; see the notes after them.", "substrate": {"formula": "Si3N4", "space_group": "P31c", "lattice_lengths_A": [7.744, 7.744, 5.614], "face": "(10-10)", "cells_in_the_ending": 1, "outer_planes_before_relaxing": "Si, SiN at 0.7 Å, N₄ at 1.2 Å, Si at 1.7 Å (the cut goes through a plane of Si₂, and leaves it partly filled, with Si)", "on_the_relaxed_bare_face": "each element's outermost atom lies at a depth of 0.0 Å for Si and 0.1 Å for N", "hse06_gap_eV": 6.14, "r2scan_rvv10_gap_without_spin_orbit_coupling_eV": 5.31, "spin_orbit_coupling_included": false, "bare_ionisation_energy_eV": 6.66, "bare_electron_affinity_eV": 0.52}, "film": {"formula": "Bi2Te3", "space_group": "R-3m", "lattice_lengths_A": [4.393, 4.393, 31.582], "face": "(0001)", "cells_in_the_ending": 1, "outer_planes_before_relaxing": "Te, Bi at 1.7 Å", "on_the_relaxed_bare_face": "each element's outermost atom lies at a depth of 0.0 Å for Te and 1.7 Å for Bi", "note": "The lattice lengths are the unstrained crystal's, and the bare levels the strained film's.", "hse06_gap_eV": 0.08, "r2scan_rvv10_gap_without_spin_orbit_coupling_eV": 0.72, "spin_orbit_coupling_included": true, "bare_ionisation_energy_eV": 5.28, "bare_electron_affinity_eV": 5.2}, "fit": "8 cells of Bi₂Te₃(0001) on 3 of Si₃N₄(10-10), with [10-10] along [1-210], in 130.4 Å² and 372 atoms; the film is strained by +1.8% and −4.2% in the plane and +1.5% along its normal", "values": {"valence_offset_eV": 1.26, "conduction_offset_eV": -4.8, "work_of_separation_J_per_m2": 0.76, "shortest_distance_across_A": 2.16, "interface_dipole_eV": -0.12, "alignment": "straddling (type I), with the lower conduction edge in Bi₂Te₃ and the higher valence edge in Bi₂Te₃"}, "standard_errors": {}, "definitions": {"valence_offset_eV": "The film's valence edge less the substrate's.", "conduction_offset_eV": "The film's conduction edge less the substrate's.", "work_of_separation_J_per_m2": "The energy to part the interface into two relaxed slabs, with the film still strained.", "shortest_distance_across_A": "The shortest distance between an atom of the substrate and one of the film.", "interface_dipole_eV": "How far joining raises the film's levels against the substrate's, from where a common vacuum level puts them."}, "search": ["the learned potential PET-MAD, with D3's dispersion, relaxed 32 placings of 2 pairs of endings, and has a work of separation of 0.80 J/m² for this one", "Si₃N₄ ends, before relaxing and in one cell of its face, in Si, SiN at 0.7 Å, N₄ at 1.2 Å, Si at 1.7 Å (the cut goes through a plane of Si₂, and leaves it partly filled, with Si)", "Bi₂Te₃ ends, before relaxing and in one cell of its face, in Te, Bi at 1.7 Å"], "other_endings": ["in the same DFT with Si₃N₄ ending in N₂, Si₂N at 0.5 Å, Si at 1.1 Å, Si at 1.7 Å (the cut goes through a plane of N₄, and leaves it partly filled, with N₂), which ranks 0.77 J/m² behind: valence offset +3.03 eV, conduction offset −3.03 eV, dipole −0.13 eV and work of separation 0.22 J/m², with a bare ionisation energy of 8.44 eV for Si₃N₄ and Te–N nearest across (its joined cell's furthest atom, of N, moved 1.24 Å; less sure, for a rearranged joined cell and a rearranged bare slab)"], "bonding": "shortest distance across 2.16 Å (Te–N, the film's atom first); contacts within 1.17 times their covalent radii and 0.7 Å of both atoms' shortest: Te–N 1.5 per nm² at 2.16–2.18 Å, Te–Si 2.3 per nm² at 2.50–2.58 Å", "structure": {"cell_A": [[0.0, 7.744, 0.0], [-16.841, 0.0, 0.0], [0.0, 0.0, 64.0]], "symbols": "Si Si N N N N N Si Si Si Si N N N N N N Si Si Si Si N N N N N Si Si Si Si N N N N N Si Si Si Si N N N N N N Si Si Si Si N N N N N Si Si Si Si N N N N N Si Si Si Si N N N N N N Si Si Si Si N N N N N Si Si Si Si N N N N N Si Si Si Si N N N N N N Si Si Si Si N N N N N Si Si Si Si N N N N N Si Si Si Si N N N N N N Si Si Si Si N N N N N Si Si Si Si N N N N N Si Si Si Si N N N N N N Si Si Si Si N N N N N Si Si Si Si N N N N N Si Si Si Si N N N N N N Si Si Si Si N N N N N Si Si Si Si N N N N N Si Si Si Si N N N N N N Si Si Si Si N N N N N Si Si Si Si N N N N N Si Si Si Si N N N N N N Si Si Si Si N N N N N Si Si Te Bi Te Bi Te Te Bi Te Bi Te Te Bi Te Bi Te Te Bi Te Bi Te Te Bi Te Bi Te Te Bi Te Bi Te Te Bi Te Bi Te Te Bi Te Bi Te Te Bi Te Bi Te Te Bi Te Bi Te Te Bi Te Bi Te Te Bi Te Bi Te Te Bi Te Bi Te Te Bi Te Bi Te Te Bi Te Bi Te Te Bi Te Bi Te Te Bi Te Bi Te Te Bi Te Bi Te Te Bi Te Bi Te Te Bi Te Bi Te Te Bi Te Bi Te Te Bi Te Bi Te Te Bi Te Bi Te Te Bi Te Bi Te", "substrate_atoms": 252, "positions_from_the_learned_potential_A": [[-5.66, 0.75, 6.84], [-8.59, 2.34, 7.46], [-9.63, 1.05, 6.98], [-6.95, 1.63, 7.31], [-9.04, 3.83, 7.11], [-11.15, 6.88, 7.33], [-8.28, 6.31, 7.68], [-9.55, 7.31, 7.94], [-6.77, 6.42, 8.45], [-6.82, 1.58, 9.13], [-8.57, 4.72, 8.43], [-6.88, 4.86, 9.12], [-8.33, 2.3, 9.28], [-9.64, 7.73, 9.61], [-6.77, 7.7, 9.62], [-11.06, 2.43, 9.61], [-9.76, 4.97, 9.74], [-5.64, 4.11, 10.05], [-9.63, 1.61, 10.14], [-9.61, 6.41, 10.69], [-6.79, 7.4, 11.29], [-11.0, 6.51, 11.71], [-8.21, 6.5, 11.69], [-5.93, 3.87, 11.78], [-9.7, 1.69, 11.86], [-6.89, 1.16, 12.16], [-5.61, 2.3, 12.44], [-5.61, 5.22, 12.82], [-8.42, 1.35, 12.98], [-8.42, 6.17, 13.37], [-9.7, 5.03, 13.64], [-6.89, 5.56, 13.94], [-8.74, 7.74, 14.02], [-11.01, 2.66, 14.12], [-8.2, 2.63, 14.14], [-9.59, 3.56, 14.56], [-6.78, 2.56, 15.13], [-6.78, 5.5, 15.68], [-8.42, 0.22, 15.71], [-6.89, 1.03, 15.95], [-8.2, 6.32, 16.23], [-9.58, 3.87, 16.26], [-6.78, 3.87, 16.26], [-11.01, 6.32, 16.28], [-9.7, 1.03, 16.56], [-5.61, 0.22, 16.8], [-9.59, 5.5, 16.83], [-9.59, 2.56, 17.38], [-6.78, 3.56, 17.95], [-11.01, 2.63, 18.37], [-8.2, 2.66, 18.39], [-5.93, 0.0, 18.49], [-9.7, 5.56, 18.57], [-6.89, 5.03, 18.87], [-5.61, 6.17, 19.14], [-5.61, 1.35, 19.53], [-8.42, 5.22, 19.69], [-8.42, 2.3, 20.08], [-9.7, 1.16, 20.35], [-6.87, 1.73, 20.65], [-8.73, 3.88, 20.75], [-11.01, 6.51, 20.82], [-8.2, 6.51, 20.79], [-9.59, 7.41, 21.24], [-6.8, 6.42, 21.81], [-6.8, 1.64, 22.38], [-8.46, 4.11, 22.49], [-6.95, 4.98, 22.78], [-8.24, 2.44, 22.91], [-9.57, 7.71, 22.91], [-6.83, 7.74, 22.87], [-11.11, 2.3, 23.29], [-9.69, 4.89, 23.42], [-5.73, 4.72, 24.06], [-9.58, 1.57, 23.48], [-9.59, 6.46, 24.12], [-6.79, 7.33, 24.54], [-11.13, 6.34, 24.84], [-8.34, 6.87, 25.21], [-6.11, 3.81, 25.41], [-9.74, 1.59, 25.26], [-6.84, 1.08, 25.41], [-5.72, 2.28, 25.02], [-8.44, 0.72, 25.93], [-0.04, 0.75, 6.84], [-2.97, 2.34, 7.46], [-4.02, 1.05, 6.98], [-1.34, 1.63, 7.31], [-3.43, 3.83, 7.11], [-5.53, 6.88, 7.33], [-2.66, 6.31, 7.68], [-3.93, 7.31, 7.94], [-1.16, 6.42, 8.45], [-1.21, 1.58, 9.13], [-2.96, 4.72, 8.43], [-1.27, 4.86, 9.12], [-2.72, 2.3, 9.28], [-4.03, 7.73, 9.61], [-1.15, 7.7, 9.62], [-5.45, 2.43, 9.61], [-4.15, 4.97, 9.74], [-0.03, 4.11, 10.05], [-4.01, 1.61, 10.14], [-4.0, 6.41, 10.69], [-1.17, 7.4, 11.29], [-5.39, 6.51, 11.71], [-2.6, 6.5, 11.69], [-0.32, 3.87, 11.78], [-4.08, 1.69, 11.86], [-1.28, 1.16, 12.16], [-0.0, 2.3, 12.44], [-0.0, 5.22, 12.82], [-2.81, 1.35, 12.98], [-2.81, 6.17, 13.37], [-4.08, 5.03, 13.64], [-1.28, 5.56, 13.94], [-3.12, 7.74, 14.02], [-5.4, 2.66, 14.12], [-2.59, 2.63, 14.14], [-3.97, 3.56, 14.56], [-1.17, 2.56, 15.13], [-1.17, 5.5, 15.68], [-2.81, 0.22, 15.71], [-1.28, 1.03, 15.95], [-2.59, 6.32, 16.23], [-3.97, 3.87, 16.26], [-1.16, 3.87, 16.26], [-5.4, 6.32, 16.28], [-4.08, 1.03, 16.56], [-0.0, 0.22, 16.8], [-3.97, 5.5, 16.83], [-3.97, 2.56, 17.38], [-1.17, 3.56, 17.95], [-5.4, 2.63, 18.37], [-2.59, 2.66, 18.39], [-0.32, 0.0, 18.49], [-4.08, 5.56, 18.57], [-1.28, 5.03, 18.87], [-0.0, 6.17, 19.14], [-0.0, 1.35, 19.53], [-2.81, 5.22, 19.69], [-2.81, 2.3, 20.08], [-4.08, 1.16, 20.35], [-1.26, 1.72, 20.64], [-3.12, 3.88, 20.74], [-5.4, 6.5, 20.82], [-2.58, 6.51, 20.79], [-3.98, 7.4, 21.22], [-1.19, 6.43, 21.82], [-1.19, 1.63, 22.37], [-2.83, 4.11, 22.47], [-1.33, 4.98, 22.76], [-2.62, 2.44, 22.89], [-3.96, 7.71, 22.89], [-1.22, 0.0, 22.89], [-5.48, 2.33, 23.22], [-4.06, 4.88, 23.39], [-0.12, 4.71, 24.04], [-3.96, 1.58, 23.42], [-3.97, 6.46, 24.09], [-1.18, 7.33, 24.57], [-5.5, 6.32, 24.81], [-2.73, 6.86, 25.2], [-0.55, 3.79, 25.38], [-4.1, 1.61, 25.18], [-1.23, 1.04, 25.51], [-0.14, 2.25, 25.02], [-2.88, 0.71, 25.91], [-11.27, 0.75, 6.84], [-14.2, 2.34, 7.46], [-15.24, 1.05, 6.98], [-12.57, 1.63, 7.31], [-14.65, 3.83, 7.11], [-16.76, 6.88, 7.33], [-13.89, 6.31, 7.68], [-15.16, 7.31, 7.94], [-12.39, 6.42, 8.45], [-12.43, 1.58, 9.13], [-14.18, 4.72, 8.43], [-12.49, 4.86, 9.12], [-13.95, 2.3, 9.28], [-15.26, 7.73, 9.61], [-12.38, 7.7, 9.62], [-16.67, 2.43, 9.61], [-15.37, 4.97, 9.74], [-11.26, 4.11, 10.05], [-15.24, 1.61, 10.14], [-15.22, 6.41, 10.69], [-12.4, 7.4, 11.29], [-16.62, 6.51, 11.71], [-13.82, 6.5, 11.69], [-11.54, 3.87, 11.78], [-15.31, 1.69, 11.86], [-12.5, 1.16, 12.16], [-11.23, 2.3, 12.44], [-11.23, 5.22, 12.82], [-14.04, 1.35, 12.98], [-14.04, 6.17, 13.37], [-15.31, 5.03, 13.64], [-12.5, 5.56, 13.94], [-14.35, 7.74, 14.02], [-16.62, 2.66, 14.12], [-13.82, 2.63, 14.14], [-15.2, 3.56, 14.56], [-12.39, 2.56, 15.13], [-12.39, 5.5, 15.68], [-14.04, 0.22, 15.71], [-12.5, 1.03, 15.95], [-13.82, 6.32, 16.23], [-15.2, 3.87, 16.26], [-12.39, 3.87, 16.26], [-16.62, 6.32, 16.28], [-15.31, 1.03, 16.56], [-11.23, 0.22, 16.8], [-15.2, 5.5, 16.83], [-15.2, 2.56, 17.38], [-12.39, 3.56, 17.95], [-16.62, 2.63, 18.37], [-13.82, 2.66, 18.39], [-11.54, 0.0, 18.49], [-15.31, 5.56, 18.57], [-12.5, 5.03, 18.87], [-11.23, 6.17, 19.14], [-11.23, 1.35, 19.53], [-14.04, 5.22, 19.69], [-14.04, 2.3, 20.08], [-15.31, 1.16, 20.35], [-12.48, 1.73, 20.65], [-14.34, 3.89, 20.75], [-16.63, 6.51, 20.82], [-13.8, 6.51, 20.8], [-15.2, 7.4, 21.22], [-12.41, 6.42, 21.84], [-12.4, 1.63, 22.39], [-14.04, 4.11, 22.47], [-12.55, 4.98, 22.79], [-13.84, 2.45, 22.88], [-15.2, 7.71, 22.89], [-12.46, 0.0, 22.9], [-16.73, 2.34, 23.21], [-15.29, 4.88, 23.39], [-11.36, 4.73, 24.12], [-15.2, 1.59, 23.41], [-15.2, 6.46, 24.09], [-12.42, 7.35, 24.59], [-16.74, 6.3, 24.81], [-13.98, 6.87, 25.21], [-11.75, 3.82, 25.46], [-15.35, 1.63, 25.14], [-12.53, 1.08, 25.53], [-11.38, 2.28, 25.09], [-14.18, 0.71, 25.93], [-15.68, 5.35, 57.16], [-0.94, 6.69, 55.43], [-15.68, 0.3, 53.35], [-15.68, 5.53, 51.29], [-0.95, 6.86, 49.55], [-15.69, 0.28, 46.48], [-0.95, 1.6, 44.74], [-0.95, 6.8, 42.67], [-15.68, 0.37, 40.61], [-0.95, 1.69, 38.86], [-0.95, 6.73, 35.8], [-15.69, 0.31, 34.06], [-15.69, 5.53, 31.99], [-0.88, 6.64, 29.93], [-15.45, 0.52, 28.17], [-3.05, 5.35, 57.16], [-5.15, 6.69, 55.43], [-3.05, 0.3, 53.35], [-3.05, 5.53, 51.29], [-5.16, 6.86, 49.55], [-3.06, 0.28, 46.48], [-5.16, 1.6, 44.74], [-5.16, 6.8, 42.67], [-3.05, 0.37, 40.61], [-5.16, 1.69, 38.86], [-5.16, 6.73, 35.8], [-3.05, 0.31, 34.06], [-3.05, 5.67, 31.89], [-5.23, 6.7, 29.96], [-3.08, 0.57, 28.42], [-0.94, 1.47, 57.16], [-3.05, 2.81, 55.43], [-0.95, 4.17, 53.35], [-0.95, 1.66, 51.29], [-3.05, 2.98, 49.55], [-0.95, 4.15, 46.48], [-3.05, 5.48, 44.74], [-3.05, 2.92, 42.67], [-0.95, 4.24, 40.61], [-3.05, 5.57, 38.86], [-3.06, 2.86, 35.8], [-0.95, 4.19, 34.06], [-0.97, 1.72, 32.01], [-3.03, 3.31, 29.77], [-0.91, 4.44, 27.8], [-7.26, 5.35, 57.16], [-9.36, 6.69, 55.43], [-7.26, 0.3, 53.35], [-7.26, 5.53, 51.29], [-9.37, 6.86, 49.55], [-7.27, 0.28, 46.48], [-9.37, 1.6, 44.74], [-9.37, 6.8, 42.67], [-7.26, 0.37, 40.61], [-9.37, 1.69, 38.86], [-9.37, 6.73, 35.8], [-7.26, 0.31, 34.06], [-7.23, 5.54, 32.04], [-9.47, 6.82, 30.07], [-7.54, 0.56, 28.36], [-5.15, 1.47, 57.16], [-7.26, 2.81, 55.43], [-5.16, 4.17, 53.35], [-5.16, 1.66, 51.29], [-7.26, 2.98, 49.55], [-5.16, 4.15, 46.48], [-7.26, 5.48, 44.74], [-7.26, 2.92, 42.67], [-5.16, 4.24, 40.61], [-7.26, 5.57, 38.86], [-7.27, 2.86, 35.8], [-5.16, 4.19, 34.06], [-5.14, 1.72, 31.97], [-7.28, 3.22, 29.83], [-5.22, 4.45, 27.91], [-11.47, 5.35, 57.16], [-13.57, 6.69, 55.43], [-11.47, 0.3, 53.35], [-11.47, 5.53, 51.29], [-13.58, 6.86, 49.55], [-11.48, 0.28, 46.48], [-13.58, 1.6, 44.74], [-13.58, 6.8, 42.67], [-11.47, 0.37, 40.61], [-13.58, 1.69, 38.86], [-13.58, 6.73, 35.8], [-11.48, 0.31, 34.06], [-11.51, 5.49, 32.07], [-13.5, 6.8, 29.95], [-11.4, 0.39, 28.31], [-9.36, 1.47, 57.16], [-11.47, 2.81, 55.43], [-9.37, 4.17, 53.35], [-9.37, 1.66, 51.29], [-11.47, 2.98, 49.55], [-9.37, 4.15, 46.48], [-11.48, 5.48, 44.74], [-11.47, 2.92, 42.67], [-9.37, 4.24, 40.61], [-11.47, 5.57, 38.86], [-11.48, 2.86, 35.8], [-9.37, 4.19, 34.06], [-9.34, 1.71, 31.99], [-11.48, 3.02, 29.86], [-9.42, 4.44, 28.11], [-13.57, 1.47, 57.16], [-15.68, 2.81, 55.43], [-13.58, 4.17, 53.35], [-13.58, 1.66, 51.29], [-15.68, 2.98, 49.55], [-13.58, 4.15, 46.48], [-15.69, 5.48, 44.74], [-15.68, 2.92, 42.67], [-13.58, 4.24, 40.61], [-15.68, 5.57, 38.86], [-15.69, 2.86, 35.8], [-13.58, 4.19, 34.06], [-13.62, 1.68, 31.95], [-15.67, 3.19, 29.74], [-13.5, 4.37, 28.03]], "relaxed_positions_A": [[-5.66, 0.75, 6.84], [-8.59, 2.34, 7.46], [-9.63, 1.05, 6.98], [-6.95, 1.63, 7.31], [-9.04, 3.83, 7.11], [-11.15, 6.88, 7.33], [-8.28, 6.31, 7.68], [-9.55, 7.31, 7.94], [-6.77, 6.42, 8.45], [-6.82, 1.58, 9.13], [-8.57, 4.72, 8.43], [-6.88, 4.86, 9.12], [-8.33, 2.3, 9.28], [-9.64, 7.73, 9.61], [-6.77, 7.7, 9.62], [-11.06, 2.43, 9.61], [-9.76, 4.97, 9.74], [-5.64, 4.11, 10.05], [-9.63, 1.61, 10.14], [-9.61, 6.41, 10.69], [-6.79, 7.4, 11.29], [-11.0, 6.51, 11.71], [-8.21, 6.5, 11.69], [-5.93, 3.87, 11.78], [-9.7, 1.69, 11.86], [-6.89, 1.16, 12.16], [-5.61, 2.3, 12.44], [-5.61, 5.22, 12.82], [-8.42, 1.35, 12.98], [-8.42, 6.17, 13.37], [-9.7, 5.03, 13.64], [-6.89, 5.56, 13.94], [-8.74, 7.74, 14.02], [-11.01, 2.66, 14.12], [-8.2, 2.63, 14.14], [-9.59, 3.56, 14.56], [-6.78, 2.56, 15.13], [-6.78, 5.5, 15.68], [-8.42, 0.22, 15.71], [-6.89, 1.03, 15.95], [-8.2, 6.32, 16.23], [-9.58, 3.87, 16.26], [-6.78, 3.87, 16.26], [-11.01, 6.32, 16.28], [-9.7, 1.03, 16.56], [-5.61, 0.22, 16.8], [-9.59, 5.5, 16.83], [-9.59, 2.56, 17.38], [-6.78, 3.56, 17.95], [-11.01, 2.63, 18.37], [-8.2, 2.66, 18.39], [-5.93, 0.0, 18.49], [-9.7, 5.56, 18.57], [-6.89, 5.03, 18.87], [-5.61, 6.17, 19.14], [-5.61, 1.35, 19.53], [-8.42, 5.22, 19.69], [-8.42, 2.3, 20.08], [-9.7, 1.16, 20.35], [-6.86, 1.73, 20.66], [-8.72, 3.88, 20.76], [-11.02, 6.51, 20.83], [-8.2, 6.51, 20.81], [-9.6, 7.41, 21.24], [-6.81, 6.42, 21.82], [-6.81, 1.64, 22.4], [-8.48, 4.11, 22.49], [-6.96, 4.97, 22.79], [-8.25, 2.44, 22.94], [-9.56, 7.71, 22.92], [-6.82, 7.74, 22.89], [-11.12, 2.29, 23.31], [-9.69, 4.88, 23.43], [-5.71, 4.69, 24.0], [-9.59, 1.57, 23.5], [-9.6, 6.46, 24.12], [-6.8, 7.32, 24.56], [-11.13, 6.34, 24.85], [-8.34, 6.87, 25.23], [-6.02, 3.79, 25.46], [-9.74, 1.57, 25.28], [-6.85, 1.06, 25.45], [-5.7, 2.21, 25.06], [-8.46, 0.7, 25.97], [-0.04, 0.75, 6.84], [-2.97, 2.34, 7.46], [-4.02, 1.05, 6.98], [-1.34, 1.63, 7.31], [-3.43, 3.83, 7.11], [-5.53, 6.88, 7.33], [-2.66, 6.31, 7.68], [-3.93, 7.31, 7.94], [-1.16, 6.42, 8.45], [-1.21, 1.58, 9.13], [-2.96, 4.72, 8.43], [-1.27, 4.86, 9.12], [-2.72, 2.3, 9.28], [-4.03, 7.73, 9.61], [-1.15, 7.7, 9.62], [-5.45, 2.43, 9.61], [-4.15, 4.97, 9.74], [-0.03, 4.11, 10.05], [-4.01, 1.61, 10.14], [-4.0, 6.41, 10.69], [-1.17, 7.4, 11.29], [-5.39, 6.51, 11.71], [-2.6, 6.5, 11.69], [-0.32, 3.87, 11.78], [-4.08, 1.69, 11.86], [-1.28, 1.16, 12.16], [-0.0, 2.3, 12.44], [-0.0, 5.22, 12.82], [-2.81, 1.35, 12.98], [-2.81, 6.17, 13.37], [-4.08, 5.03, 13.64], [-1.28, 5.56, 13.94], [-3.12, 7.74, 14.02], [-5.4, 2.66, 14.12], [-2.59, 2.63, 14.14], [-3.97, 3.56, 14.56], [-1.17, 2.56, 15.13], [-1.17, 5.5, 15.68], [-2.81, 0.22, 15.71], [-1.28, 1.03, 15.95], [-2.59, 6.32, 16.23], [-3.97, 3.87, 16.26], [-1.16, 3.87, 16.26], [-5.4, 6.32, 16.28], [-4.08, 1.03, 16.56], [-0.0, 0.22, 16.8], [-3.97, 5.5, 16.83], [-3.97, 2.56, 17.38], [-1.17, 3.56, 17.95], [-5.4, 2.63, 18.37], [-2.59, 2.66, 18.39], [-0.32, 0.0, 18.49], [-4.08, 5.56, 18.57], [-1.28, 5.03, 18.87], [-0.0, 6.17, 19.14], [-0.0, 1.35, 19.53], [-2.81, 5.22, 19.69], [-2.81, 2.3, 20.08], [-4.08, 1.16, 20.35], [-1.25, 1.72, 20.66], [-3.11, 3.88, 20.75], [-5.4, 6.5, 20.82], [-2.59, 6.51, 20.81], [-3.98, 7.4, 21.23], [-1.19, 6.43, 21.82], [-1.2, 1.64, 22.38], [-2.83, 4.11, 22.45], [-1.33, 4.97, 22.77], [-2.62, 2.45, 22.91], [-3.97, 7.72, 22.9], [-1.22, 0.0, 22.9], [-5.5, 2.37, 23.28], [-4.05, 4.89, 23.38], [-0.1, 4.68, 23.99], [-3.96, 1.58, 23.44], [-3.97, 6.46, 24.09], [-1.18, 7.31, 24.58], [-5.51, 6.28, 24.8], [-2.74, 6.84, 25.21], [-0.5, 3.77, 25.41], [-4.08, 1.57, 25.2], [-1.24, 1.02, 25.54], [-0.13, 2.19, 25.06], [-2.88, 0.66, 25.97], [-11.27, 0.75, 6.84], [-14.2, 2.34, 7.46], [-15.24, 1.05, 6.98], [-12.57, 1.63, 7.31], [-14.65, 3.83, 7.11], [-16.76, 6.88, 7.33], [-13.89, 6.31, 7.68], [-15.16, 7.31, 7.94], [-12.39, 6.42, 8.45], [-12.43, 1.58, 9.13], [-14.18, 4.72, 8.43], [-12.49, 4.86, 9.12], [-13.95, 2.3, 9.28], [-15.26, 7.73, 9.61], [-12.38, 7.7, 9.62], [-16.67, 2.43, 9.61], [-15.37, 4.97, 9.74], [-11.26, 4.11, 10.05], [-15.24, 1.61, 10.14], [-15.22, 6.41, 10.69], [-12.4, 7.4, 11.29], [-16.62, 6.51, 11.71], [-13.82, 6.5, 11.69], [-11.54, 3.87, 11.78], [-15.31, 1.69, 11.86], [-12.5, 1.16, 12.16], [-11.23, 2.3, 12.44], [-11.23, 5.22, 12.82], [-14.04, 1.35, 12.98], [-14.04, 6.17, 13.37], [-15.31, 5.03, 13.64], [-12.5, 5.56, 13.94], [-14.35, 7.74, 14.02], [-16.62, 2.66, 14.12], [-13.82, 2.63, 14.14], [-15.2, 3.56, 14.56], [-12.39, 2.56, 15.13], [-12.39, 5.5, 15.68], [-14.04, 0.22, 15.71], [-12.5, 1.03, 15.95], [-13.82, 6.32, 16.23], [-15.2, 3.87, 16.26], [-12.39, 3.87, 16.26], [-16.62, 6.32, 16.28], [-15.31, 1.03, 16.56], [-11.23, 0.22, 16.8], [-15.2, 5.5, 16.83], [-15.2, 2.56, 17.38], [-12.39, 3.56, 17.95], [-16.62, 2.63, 18.37], [-13.82, 2.66, 18.39], [-11.54, 0.0, 18.49], [-15.31, 5.56, 18.57], [-12.5, 5.03, 18.87], [-11.23, 6.17, 19.14], [-11.23, 1.35, 19.53], [-14.04, 5.22, 19.69], [-14.04, 2.3, 20.08], [-15.31, 1.16, 20.35], [-12.48, 1.72, 20.66], [-14.33, 3.88, 20.75], [-16.63, 6.51, 20.82], [-13.81, 6.5, 20.82], [-15.2, 7.4, 21.23], [-12.41, 6.42, 21.84], [-12.41, 1.62, 22.4], [-14.03, 4.11, 22.47], [-12.55, 4.98, 22.81], [-13.85, 2.45, 22.89], [-15.21, 7.72, 22.9], [-12.47, -0.01, 22.92], [-16.75, 2.37, 23.27], [-15.28, 4.88, 23.39], [-11.36, 4.72, 24.13], [-15.2, 1.6, 23.42], [-15.2, 6.45, 24.09], [-12.43, 7.34, 24.6], [-16.75, 6.26, 24.8], [-13.99, 6.86, 25.22], [-11.75, 3.82, 25.48], [-15.35, 1.62, 25.16], [-12.54, 1.07, 25.54], [-11.38, 2.28, 25.11], [-14.18, 0.69, 25.95], [-15.75, 5.44, 57.14], [-1.01, 6.78, 55.41], [-15.75, 0.4, 53.32], [-15.76, 5.63, 51.26], [-1.02, 6.95, 49.52], [-15.76, 0.38, 46.45], [-1.02, 1.7, 44.71], [-1.02, 6.89, 42.65], [-15.76, 0.47, 40.58], [-1.02, 1.79, 38.84], [-1.02, 6.83, 35.77], [-15.76, 0.41, 34.03], [-15.8, 5.6, 31.89], [-1.07, 6.62, 29.85], [-15.51, 0.54, 28.16], [-3.12, 5.44, 57.14], [-5.22, 6.78, 55.41], [-3.12, 0.4, 53.32], [-3.13, 5.63, 51.26], [-5.23, 6.95, 49.52], [-3.13, 0.38, 46.45], [-5.23, 1.7, 44.71], [-5.23, 6.89, 42.65], [-3.13, 0.47, 40.58], [-5.23, 1.79, 38.84], [-5.23, 6.83, 35.77], [-3.13, 0.41, 34.03], [-3.12, 5.78, 31.88], [-5.23, 6.63, 29.87], [-3.18, 0.71, 28.46], [-1.01, 1.57, 57.14], [-3.12, 2.91, 55.41], [-1.02, 4.27, 53.32], [-1.02, 1.76, 51.26], [-3.13, 3.08, 49.52], [-1.02, 4.25, 46.45], [-3.13, 5.57, 44.71], [-3.13, 3.02, 42.65], [-1.02, 4.34, 40.58], [-3.13, 5.66, 38.84], [-3.13, 2.96, 35.77], [-1.02, 4.28, 34.03], [-1.04, 1.81, 32.01], [-3.13, 3.71, 29.59], [-0.93, 4.44, 27.41], [-7.33, 5.44, 57.14], [-9.43, 6.78, 55.41], [-7.33, 0.4, 53.32], [-7.34, 5.63, 51.26], [-9.44, 6.95, 49.52], [-7.34, 0.38, 46.45], [-9.44, 1.7, 44.71], [-9.44, 6.89, 42.65], [-7.34, 0.47, 40.58], [-9.44, 1.79, 38.84], [-9.44, 6.83, 35.77], [-7.34, 0.41, 34.03], [-7.26, 5.62, 31.99], [-9.53, 6.91, 30.13], [-7.59, 0.6, 28.39], [-5.22, 1.57, 57.14], [-7.33, 2.91, 55.41], [-5.23, 4.27, 53.32], [-5.23, 1.76, 51.26], [-7.34, 3.08, 49.52], [-5.23, 4.25, 46.45], [-7.34, 5.57, 44.71], [-7.34, 3.02, 42.65], [-5.23, 4.34, 40.58], [-7.34, 5.66, 38.84], [-7.34, 2.96, 35.77], [-5.23, 4.28, 34.03], [-5.22, 1.81, 32.0], [-7.27, 3.33, 29.75], [-5.43, 4.47, 27.45], [-11.54, 5.44, 57.14], [-13.64, 6.78, 55.41], [-11.54, 0.4, 53.32], [-11.55, 5.63, 51.26], [-13.65, 6.95, 49.52], [-11.55, 0.38, 46.45], [-13.65, 1.7, 44.71], [-13.65, 6.89, 42.65], [-11.55, 0.47, 40.58], [-13.65, 1.79, 38.84], [-13.65, 6.83, 35.77], [-11.55, 0.41, 34.03], [-11.58, 5.58, 32.06], [-13.59, 6.88, 29.99], [-11.45, 0.46, 28.35], [-9.43, 1.57, 57.14], [-11.54, 2.91, 55.41], [-9.44, 4.27, 53.32], [-9.44, 1.76, 51.26], [-11.55, 3.08, 49.52], [-9.44, 4.25, 46.45], [-11.55, 5.57, 44.71], [-11.55, 3.02, 42.65], [-9.44, 4.34, 40.58], [-11.55, 5.66, 38.84], [-11.55, 2.96, 35.77], [-9.44, 4.28, 34.03], [-9.4, 1.82, 31.96], [-11.55, 3.08, 29.89], [-9.51, 4.51, 28.14], [-13.64, 1.57, 57.14], [-15.75, 2.91, 55.41], [-13.65, 4.27, 53.32], [-13.65, 1.76, 51.26], [-15.76, 3.08, 49.52], [-13.65, 4.25, 46.45], [-15.76, 5.57, 44.71], [-15.76, 3.02, 42.65], [-13.65, 4.34, 40.58], [-15.76, 5.66, 38.84], [-15.76, 2.96, 35.77], [-13.65, 4.28, 34.03], [-13.72, 1.79, 31.9], [-15.8, 3.28, 29.66], [-13.56, 4.44, 28.04]], "largest_force_eV_per_A": 0.037}, "notes_on_the_results": {"warnings": ["Alone, the slab of Si₃N₄ has states deep in its gap, as a face that isn't fully reconstructed does. Its bare levels, the dipole and the work may therefore be far from a real surface's, and so may the line-up where the crystals hardly bond.", "Spin–orbit coupling may close or invert Bi₂Te₃'s gap, so its edges may be out by a few tenths of an eV.", "The comparison with measurements had no search of the whole zone, and took every spin–orbit shift from r²SCAN, so it doesn't test how the edges of Bi₂Te₃ are found here."]}, "run_times": ["structure search with the learned potential PET-MAD and D3 (372 atoms): 1,610 s on 16 vCPUs (AMD EPYC).", "r²SCAN+rVV10 potentials and edges of a bulk crystal in our DFT code, 2 runs (5 to 28 atoms): 7 to 8 s each on 16 vCPUs (AMD EPYC).", "HSE06 band edges of a bulk crystal in our DFT code, 2 runs (5 to 28 atoms): 10 to 12 s each on 16 vCPUs (AMD EPYC).", "r²SCAN+rVV10 relaxation of a slab in our DFT code, 7 runs (120 to 372 atoms): 218 to 4,262 s each on 16 vCPUs (AMD EPYC).", "r²SCAN+rVV10 single point of a slab in our DFT code, 2 runs (372 atoms): 862 to 985 s each on 60 vCPUs (AMD EPYC, Intel Xeon).", "r²SCAN+rVV10 single point of a slab in our DFT code, 3 runs (120 to 252 atoms): 135 to 214 s each on 16 vCPUs (AMD EPYC).", "HSE06 band edges of Si₃N₄, at listed points and over the zone, in our DFT code (28 atoms): 23 s on 16 vCPUs (AMD EPYC).", "HSE06 band edges of Bi₂Te₃, at listed points and over the zone, in our DFT code (5 atoms): 14 s on 16 vCPUs (AMD EPYC).", "HSE06 band edges of Bi₂Te₃ over the zone, without and with spin–orbit coupling, each started from r²SCAN, in our DFT code (5 atoms): 174 s on 16 vCPUs (Intel Xeon)."]}